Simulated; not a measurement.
{"material": "P-4m2 InGaSb₂(100) [zincblende (110)] on Fm-3m HgF₂(110)", "family": "junctions of semiconductors and insulators", "design": {"substrate": "HgF2", "film": "InGaSb2", "fit": 1}, "method": "One abrupt interface between two stoichiometric slabs in vacuum, at 0 K, with the film strained to the substrate. Indices are on the axes of each space group's standard setting. Each crystal was relaxed beforehand in r²SCAN+rVV10 in VASP. The learned potential PET-MAD ranked its faces and endings, and with D3 chose the arrangement, and but for magnetic metals and some other magnets set the film's thinning and inner displacements and each slab's far face, which DFT holds as they are. r²SCAN+rVV10 in our DFT code (PAW, 480 eV, dipole correction) relaxed up to 6 Å on each side of the interface, and the same atoms of each slab alone, for up to three pairs of endings. The values are those of the pair with the highest work of separation less the cost of its two cuts, which is the potential's less what the bare slabs gain in DFT. Band edges are those of the unstrained bulk crystals in HSE06, plus any spin–orbit shift from r²SCAN in VASP, lined up by the atoms' potentials in each slab's middle, and followed to the interface along any field there.", "check_against_measurements": {"summary": "The valence offsets were compared with published measurements on 103 pairs, whatever face was measured, and the conduction offsets on 40, many of them derived from measured gaps. They were 0.91 and 0.93 eV off (root mean square). Half of the valence offsets were within 0.38 eV, but 19 missed by over 1 eV, and the worst by 3.9 eV. Sorted afterwards, those with a face that is said to be made neutral by a partly filled plane, or with a warning of a field, did no better than predicting no change, and those with a gap of over 6 eV were about 1.2 eV off. The work and the dipole are unchecked. About a fifth of the library was added after this comparison: most of its magnets, ordered alloys and semimetals, every crystal of over 24 atoms, and those with Pr, Nd or a noble gas.", "properties": {"valence offset": {"bar": "missed, with a mean error in a change of 0.92 eV, against a bar of 0.35 and 1.76 for predicting no change", "least_change_taken_as_resolved": "0.95 eV"}, "conduction offset": {"bar": "missed, with a mean error in a change of 0.70 eV, against a bar of 0.35 and 1.42 for predicting no change", "least_change_taken_as_resolved": "0.95 eV"}}}, "known_limit": "Our DFT code often warns that a k-mesh, which is shifted off Γ, lacks the crystal's symmetry. For 107 bulk crystals with that warning, the HSE06 gaps were within 0.1 eV of VASP's. Its effect on the slabs is untested.", "warnings": ["Under this face, InGaSb₂'s ordered cell has planes with unlike shares of In and Ga, where a random alloy's are alike. So its bare levels and the values belong to this ordering and ending, and needn't be the alloy's.", "InGaSb₂ is a small ordered cell, which stands for a crystal whose mixed atoms are usually disordered. Its gap and band edges may differ from a random one's by a few tenths of an eV.", "Nothing tests how far the two crystals would react in time, or whether this interface could be grown. Other faces, endings or oxygen contents can give very different values."], "caution": "Some of these results are doubtful; see the notes after them.", "substrate": {"formula": "HgF2", "space_group": "Fm-3m", "lattice_lengths_A": [5.54, 5.54, 5.54], "face": "(110)", "cells_in_the_ending": 1, "outer_planes_before_relaxing": "HgF₂, HgF₂ at 2.0 Å", "on_the_relaxed_bare_face": "each element's outermost atom lies at a depth of 0.0 Å for F and 0.1 Å for Hg", "hse06_gap_eV": 2.48, "r2scan_rvv10_gap_without_spin_orbit_coupling_eV": 1.44, "spin_orbit_coupling_included": true, "bare_ionisation_energy_eV": 8.26, "bare_electron_affinity_eV": 5.78}, "film": {"formula": "InGaSb2", "space_group": "P-4m2", "lattice_lengths_A": [4.445, 4.445, 6.388], "face": "(100)", "cells_in_the_ending": 1, "outer_planes_before_relaxing": "GaSb, InSb at 2.2 Å", "on_the_relaxed_bare_face": "each element's outermost atom lies at a depth of 0.0 Å for Sb, 0.9 Å for Ga and 2.4 Å for In", "note": "The lattice lengths are the unstrained crystal's, and the bare levels the strained film's.", "hse06_gap_eV": 0.11, "r2scan_rvv10_gap_without_spin_orbit_coupling_eV": 0.06, "spin_orbit_coupling_included": true, "bare_ionisation_energy_eV": 4.61, "bare_electron_affinity_eV": 4.49}, "fit": "3 cells of InGaSb₂(100) on 4 of HgF₂(110), with [011] along [1-10], in 86.8 Å² and 204 atoms; the film is strained by +1.8% and +0.1% in the plane and −0.4% along its normal", "values": {"valence_offset_eV": 2.82, "conduction_offset_eV": 0.45, "work_of_separation_J_per_m2": 1.71, "shortest_distance_across_A": 1.8, "interface_dipole_eV": -0.83, "alignment": "a broken gap (type III), with the lower conduction edge in HgF₂ and the higher valence edge in InGaSb₂"}, "standard_errors": {"valence_offset_eV": 0.2, "conduction_offset_eV": 0.2, "interface_dipole_eV": 0.2}, "definitions": {"valence_offset_eV": "The film's valence edge less the substrate's.", "conduction_offset_eV": "The film's conduction edge less the substrate's.", "work_of_separation_J_per_m2": "The energy to part the interface into two relaxed slabs, with the film still strained.", "shortest_distance_across_A": "The shortest distance between an atom of the substrate and one of the film.", "interface_dipole_eV": "How far joining raises the film's levels against the substrate's, from where a common vacuum level puts them.", "standard_errors": "Rough allowances for tied endings, a field in a slab, charge in r²SCAN's bands or a semimetal's gap on the k-mesh. They aren't statistical, and leave out the method's own error."}, "search": ["the learned potential PET-MAD, with D3's dispersion, relaxed 32 placings of 2 pairs of endings, and has a work of separation of 1.64 J/m² for this one", "HgF₂ ends, before relaxing and in one cell of its face, in HgF₂, HgF₂ at 2.0 Å", "InGaSb₂ ends, before relaxing and in one cell of its face, in GaSb, InSb at 2.2 Å", "InGaSb₂'s indices are on its ordered cell's axes, and its (100) is the (110) face of its parent zincblende"], "other_endings": ["in the same DFT with InGaSb₂ ending in InSb, GaSb at 2.2 Å, which ranks 0.36 J/m² behind: valence offset +2.77 eV, conduction offset +0.40 eV, dipole −1.03 eV and work of separation 1.35 J/m², with a bare ionisation energy of 4.46 eV for InGaSb₂ and Sb–F nearest across (its joined cell's furthest atom, of F, moved 2.65 Å; less sure, for a field in a slab, charge in r²SCAN's own bands, a rearranged joined cell and the start of a reaction or of mixing)"], "bonding": "shortest distance across 1.80 Å (Ga–F, the film's atom first); contacts within 1.17 times their covalent radii and 0.7 Å of both atoms' shortest: Ga–F 4.6 per nm² at 1.80–1.89 Å, Sb–F 3.5 per nm² at 1.94–2.21 Å, Ga–Hg 1.2 per nm² at 2.42 Å, Sb–Hg 2.3 per nm² at 2.61–2.63 Å", "structure": {"cell_A": [[7.835, 0.0, 0.0], [0.0, 11.08, 0.0], [0.0, 0.0, 57.6]], "symbols": "Hg F F Hg F F Hg F F Hg F F Hg F F Hg F F Hg F F Hg F F Hg F F Hg F F Hg F F Hg F F Hg F F Hg F F Hg F F Hg F F Hg F F Hg F F Hg F F Hg F F Hg F F Hg F F Hg F F Hg F F Hg F F Hg F F Hg F F Hg F F Hg F F Hg F F Hg F F Hg F F Hg F F Hg F F Hg F F Hg F F Hg F F Hg F F Hg F F Hg F F Hg F F Hg F F Hg F F Hg F F Hg F F Hg F F Hg F F Hg F F In Sb Ga Sb In Sb Ga Sb In Sb Ga Sb In Sb Ga Sb In Sb Ga Sb In Sb Ga Sb In Sb Ga Sb In Sb Ga Sb In Sb Ga Sb In Sb Ga Sb In Sb Ga Sb In Sb Ga Sb In Sb Ga Sb In Sb Ga Sb In Sb Ga Sb", "substrate_atoms": 144, "positions_from_the_learned_potential_A": [[1.96, 2.77, 6.83], [7.44, 4.1, 6.71], [0.39, 1.44, 6.71], [7.83, 11.07, 8.76], [2.15, 1.33, 8.83], [1.77, 4.19, 8.84], [1.96, 2.77, 10.8], [7.76, 4.15, 10.79], [0.07, 1.4, 10.79], [0.0, 0.0, 12.74], [1.96, 1.38, 12.74], [1.96, 4.16, 12.74], [1.96, 2.77, 14.7], [0.0, 4.16, 14.7], [0.0, 1.38, 14.7], [0.0, 5.54, 16.66], [1.96, 1.38, 16.66], [1.96, 4.16, 16.66], [1.96, 2.77, 18.62], [0.0, 4.16, 18.62], [0.0, 1.38, 18.62], [0.0, 0.0, 20.58], [1.96, 1.38, 20.58], [1.96, 4.16, 20.58], [1.96, 2.77, 22.54], [0.0, 4.16, 22.54], [0.0, 1.38, 22.54], [7.78, 11.06, 24.48], [2.07, 1.36, 24.52], [1.98, 4.19, 24.5], [1.97, 2.82, 26.31], [7.82, 4.25, 26.42], [0.04, 1.38, 26.35], [0.8, 11.05, 28.45], [2.2, 2.56, 28.49], [4.36, 3.51, 29.99], [1.96, 8.31, 6.83], [7.44, 9.64, 6.71], [0.39, 6.98, 6.71], [7.83, 5.53, 8.76], [2.15, 6.87, 8.83], [1.77, 9.73, 8.84], [1.96, 8.31, 10.8], [7.76, 9.69, 10.79], [0.07, 6.94, 10.79], [0.0, 5.54, 12.74], [1.96, 6.92, 12.74], [1.96, 9.7, 12.74], [1.96, 8.31, 14.7], [0.0, 9.7, 14.7], [0.0, 6.92, 14.7], [0.0, 11.08, 16.66], [1.96, 6.92, 16.66], [1.96, 9.7, 16.66], [1.96, 8.31, 18.62], [0.0, 9.7, 18.62], [0.0, 6.92, 18.62], [0.0, 5.54, 20.58], [1.96, 6.92, 20.58], [1.96, 9.7, 20.58], [1.96, 8.31, 22.54], [0.0, 9.7, 22.54], [0.0, 6.92, 22.54], [0.03, 5.55, 24.44], [1.96, 6.91, 24.57], [1.92, 9.72, 24.48], [1.89, 8.42, 26.42], [7.74, 9.63, 26.57], [0.41, 6.86, 27.05], [7.65, 5.23, 28.63], [0.58, 7.16, 30.36], [2.49, 8.65, 29.28], [5.88, 2.77, 6.83], [3.52, 4.1, 6.71], [4.31, 1.44, 6.71], [3.91, 11.07, 8.76], [6.07, 1.33, 8.83], [5.68, 4.19, 8.84], [5.88, 2.77, 10.8], [3.85, 4.15, 10.79], [3.99, 1.4, 10.79], [3.92, 0.0, 12.74], [5.88, 1.38, 12.74], [5.88, 4.16, 12.74], [5.88, 2.77, 14.7], [3.92, 4.16, 14.7], [3.92, 1.38, 14.7], [3.92, 5.54, 16.66], [5.88, 1.38, 16.66], [5.88, 4.16, 16.66], [5.88, 2.77, 18.62], [3.92, 4.16, 18.62], [3.92, 1.38, 18.62], [3.92, 0.0, 20.58], [5.88, 1.38, 20.58], [5.88, 4.16, 20.58], [5.88, 2.77, 22.54], [3.92, 4.16, 22.54], [3.92, 1.38, 22.54], [3.9, 11.08, 24.47], [5.87, 1.35, 24.46], [5.84, 4.22, 24.51], [5.97, 2.82, 26.27], [3.87, 4.46, 26.56], [4.11, 1.52, 26.59], [3.89, 0.91, 28.76], [6.35, 2.36, 28.49], [5.77, 6.2, 27.94], [5.88, 8.31, 6.83], [3.52, 9.64, 6.71], [4.31, 6.98, 6.71], [3.91, 5.53, 8.76], [6.07, 6.87, 8.83], [5.68, 9.73, 8.84], [5.88, 8.31, 10.8], [3.85, 9.69, 10.79], [3.99, 6.94, 10.79], [3.92, 5.54, 12.74], [5.88, 6.92, 12.74], [5.88, 9.7, 12.74], [5.88, 8.31, 14.7], [3.92, 9.7, 14.7], [3.92, 6.92, 14.7], [3.92, 11.08, 16.66], [5.88, 6.92, 16.66], [5.88, 9.7, 16.66], [5.88, 8.31, 18.62], [3.92, 9.7, 18.62], [3.92, 6.92, 18.62], [3.92, 5.54, 20.58], [5.88, 6.92, 20.58], [5.88, 9.7, 20.58], [5.88, 8.31, 22.54], [3.92, 9.7, 22.54], [3.92, 6.92, 22.54], [3.94, 5.61, 24.46], [5.98, 6.91, 24.62], [5.61, 9.66, 24.84], [6.12, 8.1, 26.67], [2.57, 10.47, 27.18], [3.91, 7.47, 26.64], [3.46, 5.8, 28.38], [4.68, 7.65, 30.54], [6.68, 8.84, 29.12], [3.94, 1.71, 50.15], [1.46, 0.7, 50.89], [0.44, 1.42, 48.53], [5.76, 0.42, 48.48], [4.31, 1.44, 46.27], [1.63, 0.57, 46.26], [0.4, 1.44, 44.05], [5.73, 0.44, 44.05], [4.31, 1.44, 41.84], [1.63, 0.57, 41.84], [0.4, 1.44, 39.62], [5.73, 0.44, 39.63], [4.31, 1.44, 37.41], [1.63, 0.57, 37.41], [0.43, 1.4, 35.15], [5.72, 0.44, 35.21], [4.02, 1.49, 33.2], [1.38, 0.71, 32.79], [7.31, 1.47, 29.86], [5.22, 0.3, 30.93], [6.55, 5.4, 50.15], [4.07, 4.39, 50.89], [3.05, 5.11, 48.53], [0.54, 4.11, 48.48], [6.92, 5.14, 46.27], [4.24, 4.26, 46.26], [3.01, 5.13, 44.05], [0.51, 4.14, 44.05], [6.92, 5.14, 41.84], [4.24, 4.26, 41.84], [3.01, 5.13, 39.62], [0.51, 4.14, 39.63], [6.92, 5.14, 37.41], [4.24, 4.26, 37.41], [2.96, 5.15, 35.22], [0.48, 4.12, 35.19], [6.99, 5.07, 32.89], [4.27, 4.31, 33.1], [3.01, 4.46, 30.75], [0.46, 3.78, 30.72], [1.33, 9.09, 50.15], [6.68, 8.08, 50.89], [5.66, 8.8, 48.53], [3.15, 7.81, 48.48], [1.7, 8.83, 46.27], [6.85, 7.96, 46.26], [5.63, 8.83, 44.05], [3.12, 7.83, 44.05], [1.7, 8.83, 41.84], [6.85, 7.96, 41.84], [5.63, 8.83, 39.62], [3.12, 7.83, 39.63], [1.7, 8.83, 37.41], [6.85, 7.96, 37.41], [5.66, 8.84, 35.18], [3.17, 7.84, 35.2], [1.77, 9.05, 33.1], [7.03, 7.9, 33.06], [6.07, 8.89, 30.81], [2.52, 7.36, 30.74]], "relaxed_positions_A": [[1.96, 2.77, 6.83], [7.44, 4.1, 6.71], [0.39, 1.44, 6.71], [7.83, 11.07, 8.76], [2.15, 1.33, 8.83], [1.77, 4.19, 8.84], [1.96, 2.77, 10.8], [7.76, 4.15, 10.79], [0.07, 1.4, 10.79], [0.0, 0.0, 12.74], [1.96, 1.38, 12.74], [1.96, 4.16, 12.74], [1.96, 2.77, 14.7], [0.0, 4.16, 14.7], [0.0, 1.38, 14.7], [0.0, 5.54, 16.66], [1.96, 1.38, 16.66], [1.96, 4.16, 16.66], [1.96, 2.77, 18.62], [0.0, 4.16, 18.62], [0.0, 1.38, 18.62], [0.0, 0.0, 20.58], [1.96, 1.38, 20.58], [1.96, 4.16, 20.58], [1.96, 2.77, 22.54], [0.0, 4.16, 22.54], [0.0, 1.38, 22.54], [7.9, 11.04, 24.48], [2.06, 1.31, 24.48], [1.93, 4.08, 24.52], [1.99, 2.71, 26.34], [7.77, 4.14, 26.45], [-0.06, 1.39, 26.27], [0.35, 11.18, 28.37], [2.13, 2.36, 28.45], [3.78, 4.67, 29.33], [1.96, 8.31, 6.83], [7.44, 9.64, 6.71], [0.39, 6.98, 6.71], [7.83, 5.53, 8.76], [2.15, 6.87, 8.83], [1.77, 9.73, 8.84], [1.96, 8.31, 10.8], [7.76, 9.69, 10.79], [0.07, 6.94, 10.79], [0.0, 5.54, 12.74], [1.96, 6.92, 12.74], [1.96, 9.7, 12.74], [1.96, 8.31, 14.7], [0.0, 9.7, 14.7], [0.0, 6.92, 14.7], [0.0, 11.08, 16.66], [1.96, 6.92, 16.66], [1.96, 9.7, 16.66], [1.96, 8.31, 18.62], [0.0, 9.7, 18.62], [0.0, 6.92, 18.62], [0.0, 5.54, 20.58], [1.96, 6.92, 20.58], [1.96, 9.7, 20.58], [1.96, 8.31, 22.54], [0.0, 9.7, 22.54], [0.0, 6.92, 22.54], [0.01, 5.58, 24.54], [1.98, 6.83, 24.47], [2.01, 9.6, 24.56], [2.07, 8.37, 26.6], [7.89, 9.63, 26.56], [0.02, 6.83, 26.63], [7.3, 5.43, 28.49], [0.39, 7.51, 30.18], [2.54, 8.81, 29.37], [5.88, 2.77, 6.83], [3.52, 4.1, 6.71], [4.31, 1.44, 6.71], [3.91, 11.07, 8.76], [6.07, 1.33, 8.83], [5.68, 4.19, 8.84], [5.88, 2.77, 10.8], [3.85, 4.15, 10.79], [3.99, 1.4, 10.79], [3.92, 0.0, 12.74], [5.88, 1.38, 12.74], [5.88, 4.16, 12.74], [5.88, 2.77, 14.7], [3.92, 4.16, 14.7], [3.92, 1.38, 14.7], [3.92, 5.54, 16.66], [5.88, 1.38, 16.66], [5.88, 4.16, 16.66], [5.88, 2.77, 18.62], [3.92, 4.16, 18.62], [3.92, 1.38, 18.62], [3.92, 0.0, 20.58], [5.88, 1.38, 20.58], [5.88, 4.16, 20.58], [5.88, 2.77, 22.54], [3.92, 4.16, 22.54], [3.92, 1.38, 22.54], [3.97, 10.98, 24.57], [5.85, 1.33, 24.38], [5.88, 4.23, 24.42], [5.88, 2.8, 26.23], [3.94, 4.21, 26.38], [4.14, 1.36, 26.5], [3.73, 0.45, 28.62], [5.96, 2.62, 28.55], [5.47, 6.33, 27.62], [5.88, 8.31, 6.83], [3.52, 9.64, 6.71], [4.31, 6.98, 6.71], [3.91, 5.53, 8.76], [6.07, 6.87, 8.83], [5.68, 9.73, 8.84], [5.88, 8.31, 10.8], [3.85, 9.69, 10.79], [3.99, 6.94, 10.79], [3.92, 5.54, 12.74], [5.88, 6.92, 12.74], [5.88, 9.7, 12.74], [5.88, 8.31, 14.7], [3.92, 9.7, 14.7], [3.92, 6.92, 14.7], [3.92, 11.08, 16.66], [5.88, 6.92, 16.66], [5.88, 9.7, 16.66], [5.88, 8.31, 18.62], [3.92, 9.7, 18.62], [3.92, 6.92, 18.62], [3.92, 5.54, 20.58], [5.88, 6.92, 20.58], [5.88, 9.7, 20.58], [5.88, 8.31, 22.54], [3.92, 9.7, 22.54], [3.92, 6.92, 22.54], [3.89, 5.53, 24.43], [5.79, 6.89, 24.56], [5.98, 9.67, 24.44], [6.07, 8.27, 26.5], [2.23, 10.74, 27.2], [4.28, 9.47, 26.48], [3.12, 6.16, 27.52], [4.46, 7.67, 30.74], [6.28, 8.84, 29.06], [3.73, 1.75, 50.09], [1.24, 0.74, 50.84], [0.23, 1.46, 48.48], [5.55, 0.47, 48.43], [4.1, 1.49, 46.22], [1.42, 0.62, 46.21], [0.19, 1.49, 44.0], [5.52, 0.49, 44.0], [4.1, 1.49, 41.79], [1.42, 0.62, 41.78], [0.19, 1.49, 39.57], [5.52, 0.49, 39.57], [4.1, 1.49, 37.36], [1.42, 0.62, 37.35], [0.2, 1.45, 35.12], [5.49, 0.49, 35.15], [3.78, 1.47, 33.14], [1.11, 0.81, 32.74], [7.02, 1.7, 29.78], [5.05, 0.38, 30.88], [6.34, 5.45, 50.09], [3.85, 4.44, 50.84], [2.84, 5.16, 48.48], [0.33, 4.16, 48.43], [6.71, 5.18, 46.22], [4.03, 4.31, 46.21], [2.8, 5.18, 44.0], [0.29, 4.18, 44.0], [6.71, 5.18, 41.79], [4.03, 4.31, 41.78], [2.8, 5.18, 39.57], [0.29, 4.18, 39.57], [6.71, 5.18, 37.36], [4.03, 4.31, 37.35], [2.76, 5.18, 35.15], [0.25, 4.16, 35.12], [6.77, 5.14, 32.82], [4.07, 4.28, 33.0], [2.74, 4.88, 30.79], [0.25, 4.01, 30.56], [1.12, 9.14, 50.09], [6.47, 8.13, 50.84], [5.45, 8.85, 48.48], [2.94, 7.85, 48.43], [1.49, 8.88, 46.22], [6.64, 8.01, 46.21], [5.41, 8.87, 44.0], [2.9, 7.88, 44.0], [1.49, 8.88, 41.79], [6.64, 8.01, 41.78], [5.41, 8.87, 39.57], [2.9, 7.88, 39.57], [1.49, 8.88, 37.36], [6.64, 8.01, 37.35], [5.43, 8.89, 35.16], [2.95, 7.87, 35.18], [1.54, 9.17, 33.15], [6.82, 7.96, 33.06], [5.86, 8.94, 30.81], [2.26, 7.59, 30.84]], "largest_force_eV_per_A": 0.073}, "notes_on_the_results": {"warnings": ["The slab of HgF₂ carries a field, by which its levels are put 0.14 eV lower at the interface than in its middle. The values are less sure for that.", "r²SCAN inverts InGaSb₂'s bands, at least with spin–orbit coupling, so its shifts are those of its p and s levels at Γ, which were told apart once beforehand. Its edges are less sure for that.", "In r²SCAN's narrower gaps the two crystals' bands overlap, so charge that passes between them may make the offsets too small.", "The joined cell has rearranged, moving an atom of F in HgF₂ by 2.8 Å and an atom of Ga in InGaSb₂ by 1.4 Å, and another search could end elsewhere.", "The crystals have begun to react or mix, and the values include that. These atoms have lost at least half of their shortest bonds to their own crystal, and are bonded to the other: 2 F of HgF₂ (from Hg to Ga) and 1 F of HgF₂ (from Hg to Sb)."]}, "run_times": ["structure search with the learned potential PET-MAD and D3 (204 atoms): 763 s on 16 vCPUs (Intel Xeon).", "r²SCAN+rVV10 potentials and edges of a bulk crystal in our DFT code, 2 runs (3 to 4 atoms): 4 to 5 s each on 16 vCPUs (AMD EPYC).", "HSE06 band edges of a bulk crystal in our DFT code, 2 runs (3 to 4 atoms): 6 to 7 s each on 16 vCPUs (AMD EPYC).", "r²SCAN+rVV10 relaxation of a slab in our DFT code, 5 runs (60 to 204 atoms): 41 to 2,212 s each on 16 vCPUs (AMD EPYC, Intel Xeon).", "r²SCAN+rVV10 single point of a slab in our DFT code, 5 runs (60 to 204 atoms): 37 to 769 s each on 16 vCPUs (AMD EPYC, Intel Xeon)."]}